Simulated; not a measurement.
{"film": "amorphous Ga₂O₃", "defect": "one H in an oxygen vacancy", "series": "Single H atoms in oxygen vacancies in amorphous Ga₂O₃, from site to site", "method": "Plane-wave PAW DFT in our DFT code, at the one k-point (¼, ¼, ¼) and at the film's own fixed lattice. r²SCAN found the structures, with the middle of a smooth cutoff at 330 eV in the searches and then at 540 eV. HSE06, DD-PBE0 and HISS are single points at those structures, at 510 eV. DD-PBE0 has 1/ε∞ = 0.307 of exact exchange, by the film's calculated ε∞, and HISS is a double range-separated hybrid. An even number of electrons was relaxed without spin, and then tested for a lower magnetic state in r²SCAN, but in the hybrids only at saddles with a narrow gap. \"HSE06, relaxed\" is no single point, but has each structure converged again in HSE06. At each charge DFT relaxed starting structures about the site, and for a full shell that stayed there a learned potential proposed more. The lowest form at the site was taken, which needn't be the lowest in the cell. Where hops were searched, it then settled, step by step, into any lower minimum that it reaches with its electrons kept, either over less than 0.2 eV or, if that minimum is no hop away, by a way no higher than its lowest hop. Values are for the settled form unless they say otherwise. Only forms with the H on metal were searched, and a hydroxyl beside trapped electrons may lie lower. Further electrons count as the defect's if a metal within 4.2 Å of the H has a good share of them, so their trap may be a new bond beside it. Some starts at −1 moved metals or an O by 1 to 3 Å to make room for one, and how fast such a form arises is unknown. The learned potential followed up only the first round of those starts, and only where that gave a new or lower form. A hop moves an O or H by over 1.5 Å to another site, or changes what an H is bonded to. It keeps any trapped electrons at every minimum and saddle on its way, and in r²SCAN has a barrier back of at least 0.15 eV. Its barrier is r²SCAN's highest saddle over the start, with no zero-point energy or correction for images. Where it has several, those within 0.1 eV of that one were tested too, and some lower ones, as where its prefactor is large. Its rate adds the waiting time over any of them that lengthens the wait by a quarter or more in some method. An untested one may still be the slowest. A rate is along that one way, and counts no time in any minimum but the start. A hop's end may fall further. A single hop may be undone, so these aren't the activation energies of diffusion. Climbing-image nudged elastic bands (NEBs) ran towards the likeliest neighbouring minima. A saddle was sought at each hump, and any that converged was relaxed down both sides, until saddles, or NEBs with no hump, joined the two ends, or a few rounds had run. The lowest hops found are given, with each sort of end in turn. Rates are from harmonic transition-state theory with quantum modes and no thermal expansion, times Skodje and Truhlar's tunnelling factor for a parabolic barrier. A prefactor is one saddle's rate divided by exp(−barrier/kT), so it includes the zero-point energy, which the barrier leaves out. Every method's rate has r²SCAN's prefactor, in which any other mode within 15 cm⁻¹ of zero counts as 15. The modes are the whole cell's, at the lower cutoff. Structures and charges are r²SCAN's. In, Ga and Zn count as bonded to O within 2.65, 2.35 and 2.5 Å, and to H within 2.45, 2.2 and 2.25. A bond to O is broken or made if it passes that by 0.15 Å on both sides. Coordinates are in Å from the O, the vacant site, the H or the middle of two H.", "film's_making": "The film is modelled by 8 cubic, periodic and stoichiometric cells of 180 atoms, with no surface and no hydrogen of their own. A learned potential cooled each from a melt, at 10 K/ps from 1,900 to 700 K, at no pressure. r²SCAN relaxed the cells to zero pressure, though a cube keeps a shear stress of about 1 GPa, and aged them: it put a vacancy (neutral, and +2) or a proton at each O, or a hydride beside each metal atom, relaxed, undid that and relaxed again, and kept any form that was over 0.04 eV lower with no O–O or metal–metal bond. A wider search can still find lower ones. A sputtered or ALD film isn't made so, and its structure may differ.", "known_errors": "At 34 sites r²SCAN's search was repeated with twice the effort and another seed. Of their 50 lowest barriers, 37 stayed within 0.05 eV. The rest moved by a median of 24%, and three several-fold, mostly as the defect began in another form. At the full cutoff and with opposite finite differences, 12 hops' r²SCAN prefactors moved by 0.08 of a decade (root mean square; 20%), but the harmonic approximation itself wasn't tested. Converged again in cells eight times as large, in r²SCAN at the lower cutoff, 61 barriers moved by 0.10 eV (root mean square; 12% of their mean), and most where the defect rearranges the film widely. Nine more had saddles whose filled level lay over r²SCAN's conduction edge or within 0.3 eV of it, and at least four of those ionised. Even with their electrons kept at the defect, the nine fell by 25% on average (17% in HSE06 at those structures), and two by over 75%. At the same structures, 31 r²SCAN barriers differed in VASP by 0.05 eV (root mean square; 6%). Against the RPA at the same structures, 36 barriers of defects with H were on average 12% lower in r²SCAN, and 7 to 8% in HSE06 and DD-PBE0, while HISS's scattered by 12%. For 24 of bare vacancies, the root mean square difference was 5% in HSE06 and DD-PBE0, 10% in r²SCAN and 14% in HISS.", "lab_check": "We found no measured barrier or rate that is known to be this defect's, so these values are unchecked. Models of films' anneals and transistors' drift that were built on like calculations have missed their tests against measurements.", "cell": {"atoms": "Ga72 O108", "side_Å": 12.88, "film's_density_g/cm³": 5.26}, "site": "cell 2, site 148 (Ga3), an O that was chosen at random, apart from its cell's others", "charges": [{"charge": "+1", "start": {"vacant_O_site_in_the_perfect_film": {"its_metals_(and_how_many_O_each_has)": "Ga at 1.86 Å (5 O), Ga at 1.86 Å (5 O), Ga at 1.91 Å (5 O)", "Bader_charge_e": -1.34, "electron's_potential_energy_over_the_mean_at_O_eV": -0.17}, "hydrogen_is": "H on metal", "hydrogen": [{"nearest_O_Å": 2.651, "its_metals": "Ga at 1.71 Å (4 O), Ga at 1.77 Å (4 O)", "Bader_charge_e": -0.5}]}, "search": "36 relaxations at neighbouring places, 25 NEBs and 28 saddles", "hops": [{"hop": "from H on metal to a hydroxyl", "saddles_on_the_way": 3, "H_moves_Å": [1.62], "film's_change": {"furthest_move": "Ga by 1.54 Å", "move_over_0.5_Å": "5 Ga and 6 O", "bonds_broken": "6 Ga–O", "bonds_made": "3 Ga–O"}, "saddle": {"its_unstable_mode_moves_most": "H", "hydrogen": [{"nearest_O_Å": 1.379, "next_O_Å": 2.81, "between_those_O_Å": 3.23, "nearest_O's_metals": "Ga at 1.85 Å (4 O), Ga at 1.88 Å (4 O)", "its_metals": "Ga at 1.90 Å (3 O), Ga at 2.06 Å (4 O)", "Bader_charge_e": -0.04}], "atoms_within_3.5_Å_of_the_moving_H_xyz": "H 0.00 0.00 0.00; O -0.63 1.19 -0.32; Ga 0.13 -1.43 1.24; Ga 1.89 -0.23 -0.78; Ga -0.57 1.94 1.38; O 1.06 -0.42 -2.56; O 1.91 1.59 -1.33; O -1.60 -1.22 2.07; Ga -2.45 1.62 -0.50; O -0.29 0.89 2.90; O 1.94 -2.32 -0.94; O 1.64 -1.66 2.27; Ga 0.64 -2.28 -2.26; O -0.46 -3.24 0.77; O -2.45 1.92 1.36; O -1.14 -2.56 -2.06", "imaginary_wavenumber_cm⁻¹": 1216}, "end": {"hydrogen_is": "a hydroxyl", "hydrogen": [{"nearest_O_Å": 0.972, "next_O_Å": 2.58, "between_those_O_Å": 2.75, "nearest_O's_metals": "Ga at 1.90 Å (4 O), Ga at 1.94 Å (4 O)", "Bader_charge_e": 0.58}], "trapped_electrons": {"of_the_highest_filled_level": "Ga with 3 O has 22% (and gains 0.73 e), Ga with 4 O has 16% (and gains 0.52 e)", "closest_of_those_metals": "Ga–Ga at 2.67 Å, against 3.42 in the perfect film"}}, "end_over_the_start_eV": {"r²SCAN": 0.73, "HSE06": 0.47, "DD-PBE0": 0.4, "HISS": 0.28, "HSE06, relaxed": 0.47}, "barrier_eV": {"r²SCAN": 1.37, "HSE06": 1.18, "DD-PBE0": 1.12, "HISS": 1.03, "HSE06, relaxed": 1.18}, "barrier's_range_across_methods": {"eV": 0.35, "percent_of_their_mean": 29}, "zero-point_change_eV": 0.04, "rates": {"100 °C": {"prefactor_THz": 0.61, "log10_of_the_rate_per_second": {"r²SCAN": -6.8, "HSE06": -4.1, "DD-PBE0": -3.3, "HISS": -2.1, "HSE06, relaxed": -4.2}, "range_in_decades": 4.7, "H's_rate_over_D's": 3.9}, "250 °C": {"prefactor_THz": 0.36, "log10_of_the_rate_per_second": {"r²SCAN": -1.7, "HSE06": 0.2, "DD-PBE0": 0.8, "HISS": 1.7, "HSE06, relaxed": 0.2}, "range_in_decades": 3.3, "H's_rate_over_D's": 2.3}, "400 °C": {"prefactor_THz": 0.3, "log10_of_the_rate_per_second": {"r²SCAN": 1.2, "HSE06": 2.7, "DD-PBE0": 3.1, "HISS": 3.8, "HSE06, relaxed": 2.6}, "range_in_decades": 2.6, "H's_rate_over_D's": 1.9}}}, {"hop": "from H on metal to a hydroxyl", "saddles_on_the_way": 1, "H_moves_Å": [2.82], "film's_change": {"furthest_move": "Ga by 0.69 Å", "move_over_0.5_Å": "1 Ga", "bonds_broken": "1 Ga–O"}, "saddle": {"its_unstable_mode_moves_most": "H", "hydrogen": [{"nearest_O_Å": 1.445, "next_O_Å": 2.36, "between_those_O_Å": 2.59, "nearest_O's_metals": "Ga at 1.91 Å (5 O), Ga at 1.94 Å (5 O), Ga at 2.14 Å (5 O)", "its_metals": "Ga at 1.76 Å (3 O), Ga at 1.81 Å (4 O)", "Bader_charge_e": -0.13}], "atoms_within_3.5_Å_of_the_moving_H_xyz": "H 0.00 0.00 0.00; O -0.52 0.50 1.26; Ga -0.05 -1.73 -0.33; Ga 0.23 1.16 -1.37; O -1.77 1.30 -0.85; O -1.78 -1.56 0.40; Ga 1.05 1.51 1.62; O 0.76 2.41 -0.09; Ga -2.49 0.22 0.47; O 1.55 -2.04 0.48; O 2.55 0.56 1.07; Ga -1.09 0.08 3.06; O 1.94 1.23 -2.37", "imaginary_wavenumber_cm⁻¹": 1214}, "end": {"hydrogen_is": "a hydroxyl", "hydrogen": [{"nearest_O_Å": 0.981, "next_O_Å": 1.88, "between_those_O_Å": 2.71, "nearest_O's_metals": "Ga at 1.96 Å (5 O), Ga at 2.00 Å (5 O)", "Bader_charge_e": 0.6}], "trapped_electrons": {"of_the_highest_filled_level": "Ga with 3 O has 23% (and gains 0.71 e), Ga with 4 O has 19% (and gains 0.54 e)", "closest_of_those_metals": "Ga–Ga at 2.62 Å, against 3.18 in the perfect film"}}, "end_over_the_start_eV": {"r²SCAN": -0.02, "HSE06": -0.11, "DD-PBE0": -0.09, "HISS": -0.04, "HSE06, relaxed": -0.15}, "barrier_eV": {"r²SCAN": 1.61, "HSE06": 1.69, "DD-PBE0": 1.78, "HISS": 1.94, "HSE06, relaxed": 1.69}, "barrier's_range_across_methods": {"eV": 0.33, "percent_of_their_mean": 19}, "zero-point_change_eV": -0.07, "rates": {"100 °C": {"prefactor_THz": 140.0, "log10_of_the_rate_per_second": {"r²SCAN": -7.6, "HSE06": -8.6, "DD-PBE0": -9.8, "HISS": -12.1, "HSE06, relaxed": -8.7}, "range_in_decades": 4.5, "H's_rate_over_D's": 3.0}, "250 °C": {"prefactor_THz": 53.0, "log10_of_the_rate_per_second": {"r²SCAN": -1.8, "HSE06": -2.5, "DD-PBE0": -3.4, "HISS": -5.0, "HSE06, relaxed": -2.6}, "range_in_decades": 3.2, "H's_rate_over_D's": 1.9}, "400 °C": {"prefactor_THz": 38.0, "log10_of_the_rate_per_second": {"r²SCAN": 1.5, "HSE06": 0.9, "DD-PBE0": 0.3, "HISS": -1.0, "HSE06, relaxed": 0.9}, "range_in_decades": 2.5, "H's_rate_over_D's": 1.7}}}, {"hop": "H moves among the metals", "saddles_on_the_way": 2, "H_moves_Å": [3.43], "film's_change": {"furthest_move": "O by 0.97 Å", "move_over_0.5_Å": "1 O and 1 Ga"}, "saddle": {"its_unstable_mode_moves_most": "H", "hydrogen": [{"nearest_O_Å": 2.405, "its_metals": "Ga at 1.78 Å (4 O), Ga at 1.94 Å (4 O)", "Bader_charge_e": -0.48}], "atoms_within_3.5_Å_of_the_moving_H_xyz": "H 0.00 0.00 0.00; Ga -1.01 1.34 0.60; Ga 1.28 -1.41 -0.32; O -0.31 -2.37 -0.22; O 0.67 2.35 0.40; O 2.34 0.28 -0.83; O -0.39 1.06 2.39; O -2.64 0.54 0.62; Ga 1.50 2.00 -1.42; O -1.77 1.16 -1.96; Ga 1.29 1.92 2.13; O 2.74 -1.64 0.88; Ga -0.96 -3.02 1.38; Ga -3.30 0.21 -1.04; O 1.97 -2.17 -1.90", "imaginary_wavenumber_cm⁻¹": 113}, "end": {"hydrogen_is": "H on metal", "hydrogen": [{"nearest_O_Å": 2.347, "its_metals": "Ga at 1.66 Å (4 O), Ga at 1.98 Å (5 O)", "Bader_charge_e": -0.47}]}, "end_over_the_start_eV": {"r²SCAN": 2.06, "HSE06": 2.11, "DD-PBE0": 2.14, "HISS": 2.26, "HSE06, relaxed": 2.12}, "barrier_eV": {"r²SCAN": 2.27, "HSE06": 2.38, "DD-PBE0": 2.44, "HISS": 2.61, "HSE06, relaxed": 2.39}, "barrier's_range_across_methods": {"eV": 0.33, "percent_of_their_mean": 14}, "zero-point_change_eV": -0.08, "rates": {"100 °C": {"prefactor_THz": 54.0, "log10_of_the_rate_per_second": {"r²SCAN": -16.9, "HSE06": -18.4, "DD-PBE0": -19.2, "HISS": -21.5, "HSE06, relaxed": -18.5}, "range_in_decades": 4.5, "H's_rate_over_D's": 1.3}, "250 °C": {"prefactor_THz": 35.0, "log10_of_the_rate_per_second": {"r²SCAN": -8.3, "HSE06": -9.4, "DD-PBE0": -10.0, "HISS": -11.6, "HSE06, relaxed": -9.5}, "range_in_decades": 3.2, "H's_rate_over_D's": 1.2}, "400 °C": {"prefactor_THz": 28.0, "log10_of_the_rate_per_second": {"r²SCAN": -3.5, "HSE06": -4.3, "DD-PBE0": -4.8, "HISS": -6.1, "HSE06, relaxed": -4.4}, "range_in_decades": 2.5, "H's_rate_over_D's": 1.1}}}]}], "note_on_the_runs": "A run of rough relaxations has up to four, with the time of all and the steps of the longest.", "run_times": ["rough r²SCAN relaxations of a search, in our DFT code, 9 runs (180 atoms): 322 to 678 s each on 8 vCPUs (AMD EPYC).", "rough r²SCAN bands, with their saddles and descents, in our DFT code, 25 runs (180 atoms): 138 to 2,040 s each on 8 vCPUs (AMD EPYC).", "r²SCAN saddle search and single point, in our DFT code, 3 runs (180 atoms): 275 to 327 s each on 8 vCPUs (AMD EPYC).", "single points in HSE06, DD-PBE0, HISS, with the search for lower states, in our DFT code, 6 runs (180 atoms): 37 to 50 s each on one H200.", "HSE06 saddle search and single point, in our DFT code, 3 runs (180 atoms): 26 to 29 s each on one H200.", "r²SCAN relaxation and single point, in our DFT code, 3 runs (180 atoms): 229 to 245 s each on 8 vCPUs (AMD EPYC).", "HSE06 relaxation and single point, in our DFT code, 3 runs (180 atoms): 19 to 26 s each on one H200.", "the whole cell's rough r²SCAN force constants, by finite differences, in our DFT code, 4 runs (180 atoms): 165 to 187 s each on one H200."]}